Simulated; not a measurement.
{"reaction": "GaF3 + CH3CH(CH3)OH → Ga(CH3CH(CH3)O)F2 + HF", "what": "Protolysis in the gas: the CH3CH(CH3)O of CH3CH(CH3)OH takes the place of F on Ga, and that leaves with its H.", "abbreviations": {"CH3CH(CH3)O": "isopropoxide"}, "about": "One reaction of two uncharged molecules in the gas. The first is a precursor for atomic layer or chemical vapour deposition, a fragment of one or the product of its earlier exchanges, and the other a co-reactant, etchant, by-product or radical that it may meet. Such reactions run where doses overlap, and are only analogues of those on a surface. The reaction was listed by rule, so the same pair may react faster in another way, and its molecules may never have been made. Each is taken as a monomer, though some, such as BH3 and many of Al's, dimerise. Formulas show which atoms are joined, and no multiple bonds.", "method": {"program": "PySCF 2.15.1, in Gaussian basis sets with density fitting. Elements beyond Kr have scalar-relativistic core potentials, and lighter ones no relativity.", "search": "The learned potential OrbMol-v2 searched each molecule's shapes, conformers and spins. It sought the path from random guesses with the bonds half made, and by drawing the free molecules together, and followed each saddle down on both sides. Isomers of one complex are taken to interconvert freely.", "structures": "The lowest few forms of each molecule and the lowest path's saddles were relaxed in ωB97X-D3(BJ), in def2-TZVP with def2-SVP on C and H. So were that path's intermediates, and the reactants' complex and the deepest one where the potential binds them by over 34 kJ/mol, in one whole spin. That functional also gave the harmonic vibrations (by finite differences), the dipoles, the Mayer bond orders and the Hirshfeld charges, whose free atoms are spherical, spin-restricted Hartree–Fock ones.", "energies": "Single points on those structures in def2-TZVPD, with no counterpoise correction. ωB97M-V is the main method, and each molecule has the spin that is lowest in it. Open shells are unrestricted, and so is a singlet saddle, pair's complex or molecule with a partly filled d shell, where ωB97X-D3(BJ) finds that lower. Those states were tested for stability only in that functional, from which the others start. The d⁰ molecules of Cr, Ru and Os were tested too, unless a doubt says otherwise, but are taken as open shells only where all four functionals prefer that by 8 kJ/mol or more, since exact exchange favours it. Other singlet molecules are restricted and untested. r²SCAN has no exact exchange, and usually puts barriers too low. Spin–orbit coupling is left out, but for the levels of free O, OH and halogen atoms, which are from separate first-order PBE0 runs in our DFT code.", "CCSD(T)": "On restricted Hartree–Fock orbitals with a frozen core, in def2-TZVPP, plus MP2's change on going to def2-QZVPP. It isn't extrapolated to a complete basis. Transition metals' outer s and p shells, and the d shells of Ga to Br and In to I, are correlated in these valence bases with no counterpoise correction, which overbinds their saddles and complexes (by up to 26 kJ/mol, or 39%, in a few tests in MP2).", "thermal_terms": "Ideal gases at 1 bar, of rigid rotors with unscaled harmonic vibrations, each in one conformer. The entropy of modes under about 100 cm⁻¹ is damped by Grimme's formula. All the methods share these terms.", "rates": "Transition-state theory from the free reactants over each saddle, with Eckart's tunnelling. That is in series with their meeting, as hard spheres 5 Å across, and with the products' parting, by detailed balance with such a meeting (or for a single product, with its falling apart at kT/h). They're forward rates, in the limit of high pressure, with any complex in a steady state. An error of 10 kJ/mol changes one eightfold at 300 °C. The shared entropies' error can be tenfold too, and isn't in the spread."}, "known_errors": ["Against measurements on small molecules, ωB97M-V missed three of our five marks. Its reaction enthalpies are off by 7 kJ/mol on average (8%) in 27 cases with no transition metal, which passed, and by 20 (24%) in 14 with one, which missed. Its 16 rates of abstraction are off threefold on average, which passed. Its 12 other rates are off twentyfold, and their changes between like cases by 106%, which missed. The worst are its only two of transition metals: Ti(NMe2)4 with NH3 is ten million times too slow, for no known reason, and Fe(CO)4 with H2, which changes spin, 20,000 times too fast. Its 20 activation energies are off by 7 kJ/mol (42%), which missed. In that order CCSD(T), which lacks that Ti case, is off by 6%, 16%, elevenfold, eightfold and 21%. Four more cases have no calculated rate. Nearly all the rates are of silanes and germanes, and none is of Mo, W, Ru, Rh or Ir, nor of an exchange between centres, a silylation, an addition to an oxo or a transfer of O.", "In 47 random cases with a rate, most of them small, a separate search from other random starts gave one over ten times higher in 1 (2%), by 300,000 times, and over ten times lower in 2.", "DFT refines only the potential's lowest saddle for a stage, unless that fails. "], "molecules": {"GaF3": {"spin": "singlet", "reacting_bonds": ["Ga–F 1.73 Å, order 1.06"], "charges_e": ["Ga +0.83"], "dipole_D": 0.02, "symmetry_number": 6}, "CH3CH(CH3)OH": {"spin": "singlet", "reacting_bonds": ["H–O 0.96 Å, order 0.98"], "dipole_D": 1.7, "symmetry_number": 1}, "Ga(CH3CH(CH3)O)F2": {"spin": "singlet", "reacting_bonds": ["Ga–O 1.75 Å, order 1.17"], "charges_e": ["Ga +0.74"], "dipole_D": 3.01, "symmetry_number": 1}, "HF": {"spin": "singlet", "reacting_bonds": ["H–F 0.93 Å, order 0.97"], "dipole_D": 1.9, "symmetry_number": 1}}, "reaction_enthalpy_at_298_K_kJ_mol": {"ωB97M-V": 11.3, "PW6B95-D3(BJ)": 10.2, "PBE0-D3(BJ)": 10.2, "r²SCAN-D4": 10.8, "CCSD(T)": 5.8, "range": "5.5 kJ/mol, 57% of their mean size", "signs": "agree"}, "of_which_zero_point_kJ_mol": -5.9, "reaction_entropy_at_298_K_J_mol_K": -26.5, "ωB97M-V_reaction_free_energy_at_1_bar_kJ_mol": {"100 °C": 21.8, "200 °C": 25.3, "300 °C": 28.8, "400 °C": 32.2}, "paths": [{"whole_spin": "singlet", "tries": 80, "path": "The lowest found. A lower one may exist.", "stages": [{"no_barrier": "On the potential the free products can fall together into the reactants' complex with no barrier. ωB97X-D3(BJ) single points at 20 places on that approach, from +1 to -161 kJ/mol over those molecules in their lowest spins, show none over 4 kJ/mol, though one between two of them wouldn't show, and that functional and basis tend to bind more than ωB97M-V does."}], "lowest_complexes_found": [{"what": "the reactants' complex", "enthalpy_over_the_free_reactants_at_298_K_kJ_mol": {"ωB97M-V": -134.3, "PW6B95-D3(BJ)": -130.3, "PBE0-D3(BJ)": -129.8, "r²SCAN-D4": -137.7, "range": "7.9 kJ/mol, 6% of their mean size", "signs": "agree"}, "entropy_at_298_K_J_mol_K": -161.1, "parting": ["Ga–F 1.76 Å, order 0.97", "H–O 0.97 Å, order 0.94"], "forming": ["Ga–O 2.00 Å, order 0.48", "H–F 2.60 Å, order 0.00"], "charge_on_the_first_reactants_atoms_e": -0.33}]}], "rates": {"no_saddle": "The methods enter only by the reaction's free energy, so their agreement says nothing of the rate's error.", "°C": [100, 200, 300, 400], "log10_rate_constant_cm3_per_molecule_and_s": {"ωB97M-V": [-12.3, -12.0, -11.8, -11.7], "PW6B95-D3(BJ)": [-12.2, -11.9, -11.7, -11.6], "PBE0-D3(BJ)": [-12.2, -11.9, -11.7, -11.6], "r²SCAN-D4": [-12.3, -12.0, -11.8, -11.6], "CCSD(T)": [-11.6, -11.4, -11.3, -11.2], "range": [0.7, 0.6, 0.5, 0.5]}, "ωB97M-V_log10_chance_per_collision": [-2.9, -2.6, -2.4, -2.3], "ωB97M-V_limited_at_300_°C_by": "the products' parting, so this is only a ceiling, and the need to line up can make the real rate far lower"}, "doubts": ["Some of these results are doubtful; see the notes after them."], "notes_on_the_results": {"doubts": ["At 100 °C and 1 bar a complex's free energy in ωB97M-V is 73 kJ/mol under both the free reactants' and the products'. So once collisions have cooled it the pair can be held there, and the products may come far more slowly than this rate, which counts only free reactants."]}, "run_times": ["search over shapes, conformers and spins, with the learned potential OrbMol-v2, 4 runs (2 to 14 atoms): 12 to 61 s each on 4 vCPUs (AMD EPYC, Intel Xeon).", "ωB97X-D3(BJ) relaxations and vibrations, and single points in four functionals, in PySCF, 3 runs (2 to 12 atoms): 10 to 201 s each on 4 vCPUs (AMD EPYC, Intel Xeon).", "ωB97X-D3(BJ) relaxations and vibrations, and single points in four functionals, in PySCF (14 atoms): 568 s on 8 vCPUs (AMD EPYC).", "search for a reaction's path, with the learned potential OrbMol-v2 (16 atoms): 353 s on 16 vCPUs (AMD EPYC).", "ωB97X-D3(BJ) single points along a path, in PySCF (16 atoms): 275 s on 8 vCPUs (AMD EPYC).", "ωB97X-D3(BJ) relaxation of a complex, its vibrations, and single points in four functionals, in PySCF (16 atoms): 1,017 s on 8 vCPUs (AMD EPYC).", "CCSD(T) in a triple-zeta basis, and MP2 in that and a quadruple-zeta one, in PySCF, 2 runs (2 to 4 atoms): 4 to 91 s each on 4 vCPUs (AMD EPYC, Intel Xeon).", "CCSD(T) in a triple-zeta basis, and MP2 in that and a quadruple-zeta one, in PySCF (12 atoms): 253 s on 8 vCPUs (Intel Xeon).", "CCSD(T) in a triple-zeta basis, and MP2 in that and a quadruple-zeta one, in PySCF (14 atoms): 1,396 s on 16 vCPUs (AMD EPYC)."]}